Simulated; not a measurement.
{"property": "segregation of a dopant, solute or vacancy to a planar fault", "host": "AlN", "host_structure": "wurtzite", "fault": "prismatic stacking fault on (1 1 -2 0), with a shift of 1/2[1 -1 0 1]", "guest": "Ge on a site of N, at a charge of −1", "series": ["Guests on sites of N at the prismatic stacking fault on (1 1 -2 0), with a shift of 1/2[1 -1 0 1] in wurtzite AlN"], "definition": "A segregation energy is that of the cell with the guest at a site, less that with it at the reference, 11.8 Å from the fault's middle. A negative one means that the fault binds the guest. The cell has a uniform background of opposite charge, and no free carriers. The record is for this charge alone, which needn't be the stable one.", "method": "r²SCAN, with plane waves and PAW, in a fixed periodic cell of 240 sites, in which the faults lie 23 Å apart and the guest 10.0 Å from its images. The learned potential PET-MAD, which knows no charge, relaxed 24 starts, with the guest or its neighbours pushed off each site. r²SCAN relaxed every atom, from each ideal site and from a form off it, shaken and without symmetry. The plane waves faded out smoothly about a cutoff of 510 eV, with Gaussian smearing of 0.01 eV, and energies are taken to zero width. The k-mesh was 2×2×1, shifted off Γ. The DFT code's search for lower electronic states ran on each final structure, and included magnetic ones. HSE06 and PBEsol repeated the main sites as single points on r²SCAN's structures, at 480 and 480 eV. The structures were scaled by 1.002 for PBEsol, which brings the pure host to that functional's own volume. There is no spin–orbit coupling, and no vibration or temperature. Neighbours are listed out to 2.30 Å, or to 1.22 times the nearest one's distance if that is more.", "known_errors": "No segregation energy has been checked against a measurement. Wider or longer cells moved ten guests' energies by 0.003 eV (3%) on average, and at most by 0.019. A search with about three times the starts, and harder shakes, changed one of 32 cases drawn at random by over 0.01 eV: an interstitial H, by 0.08. None of those guests had a lone pair.", "segregation_energy_on_the_site_nearest_the_fault's_middle_eV": {"r2SCAN": -1.25, "HSE06": -1.236, "PBEsol": -1.268}, "agreement": "The methods agree on the sign. They span 0.032, or 3% of their mean size.", "sites": [{"height_ang": -0.9, "segregation_energy_eV": {"r2SCAN": -1.25, "HSE06": -1.236, "PBEsol": -1.268}, "r2SCAN": {"without_the_guest": {"neighbours_ang": "1 Al at 1.845, 2 Al at 1.898, 1 Al at 1.947", "bader_charge_e": -2.49}, "neighbours_ang": "1 Al at 2.214, 1 Al at 2.223, 1 Al at 2.319, 1 Al at 2.536, 1 Al at 2.692", "move_off_the_site_ang": 0.74, "bader_charge_e": -2.8, "gap_on_a_mesh_that_misses_the_band_edges_eV": 3.18}}, {"height_ang": -2.43, "segregation_energy_eV": {"r2SCAN": 0.137, "HSE06": 0.147, "PBEsol": 0.138}, "r2SCAN": {"without_the_guest": {"neighbours_ang": "1 Al at 1.863, 1 Al at 1.879, 2 Al at 1.892", "bader_charge_e": -2.51}, "neighbours_ang": "1 Al at 2.171, 1 Al at 2.201, 1 Al at 2.210, 1 Al at 2.229", "move_off_the_site_ang": 0.05, "bader_charge_e": -2.82, "gap_on_a_mesh_that_misses_the_band_edges_eV": 3.05}}, {"height_ang": -3.98, "segregation_energy_eV": {"r2SCAN": -0.004}, "r2SCAN": {"without_the_guest": {"neighbours_ang": "2 Al at 1.886, 2 Al at 1.898", "bader_charge_e": -2.5}, "neighbours_ang": "2 Al at 2.203, 1 Al at 2.210, 1 Al at 2.244", "move_off_the_site_ang": 0.02, "bader_charge_e": -2.84, "gap_on_a_mesh_that_misses_the_band_edges_eV": 3.01}}, {"height_ang": -5.53, "segregation_energy_eV": {"r2SCAN": -0.022}, "r2SCAN": {"without_the_guest": {"neighbours_ang": "3 Al at 1.889, 1 Al at 1.900", "bader_charge_e": -2.5}, "neighbours_ang": "3 Al at 2.203, 1 Al at 2.245", "move_off_the_site_ang": 0.02, "bader_charge_e": -2.83, "gap_on_a_mesh_that_misses_the_band_edges_eV": 2.97}}, {"height_ang": -10.19, "segregation_energy_eV": {"r2SCAN": 0.002}, "r2SCAN": {"without_the_guest": {"neighbours_ang": "3 Al at 1.888, 1 Al at 1.900", "bader_charge_e": -2.5}, "neighbours_ang": "3 Al at 2.203, 1 Al at 2.244", "move_off_the_site_ang": 0.02, "bader_charge_e": -2.83, "gap_on_a_mesh_that_misses_the_band_edges_eV": 2.85}}, {"height_ang": 11.75, "role": "the reference", "stands_at_eV": 0.0, "r2SCAN": {"without_the_guest": {"neighbours_ang": "3 Al at 1.888, 1 Al at 1.900", "bader_charge_e": -2.5}, "neighbours_ang": "3 Al at 2.203, 1 Al at 2.244", "move_off_the_site_ang": 0.02, "bader_charge_e": -2.83, "gap_on_a_mesh_that_misses_the_band_edges_eV": 2.84}}], "clean_fault_r2SCAN": {"energy_mJ_per_m2": 1136, "expansion_along_the_normal_ang": 0.19, "volume_for_each_site_ang3": 10.49}, "perfect_crystal_r2SCAN": {"space_group": "P6_3mc (186)", "unstrained_cell_to_which_the_indices_refer": {"a_ang": 3.107, "b_ang": 3.107, "c_ang": 4.979, "alpha": 90.0, "beta": 90.0, "gamma": 120.0}, "bulk_modulus_at_fixed_shape_and_sites_GPa": 211, "unstrained_gap_eV": 4.91}, "structures_r2SCAN": {"about": "The atoms are those nearest the guest, in Å from it, with z along the fault's normal.", "cell_ang": [[9.958, 0.0, 0.0], [0.0, 10.763, 0.0], [-2.489, 0.0, 23.493]], "at_a_height_of_-0.9_ang": ["Ge 0.000 0.000 0.000", "Al -0.730 -0.904 1.884", "Al -0.696 0.326 -2.086", "Al 2.205 -0.676 -0.242", "Al -0.580 -2.456 -0.250", "Al -0.548 2.623 -0.265", "N 0.020 2.080 -2.015", "Al -2.923 -0.716 -0.249", "N 0.015 -2.665 1.575", "N 2.654 -0.755 1.626", "N -2.606 -0.805 1.680", "N -2.576 0.178 -1.920", "N 0.017 2.803 1.591", "N 2.628 0.161 -1.878", "N 0.013 0.103 3.246", "Al 1.895 1.907 -1.835"], "at_the_reference": ["Ge 0.000 0.000 0.000", "Al -0.702 1.034 1.813", "Al -0.702 1.034 -1.813", "Al -0.699 -2.090 0.000", "Al 2.244 -0.003 0.000", "Al -2.888 -0.003 0.000", "N -2.594 0.947 1.659", "N -2.594 0.947 -1.659", "N -2.593 -1.912 0.000", "N 2.632 0.924 1.617", "N 2.632 0.924 -1.616", "N 2.631 -1.864 0.000", "N -0.003 2.779 1.650", "N -0.003 2.779 -1.650", "N -0.003 -2.811 1.603", "N -0.003 -2.811 -1.603", "N -0.003 0.021 -3.247", "N -0.003 0.021 3.247"]}, "run_times": ["r²SCAN relaxation of the perfect crystal, in the DFT code (4 atoms): 10 s on 8 vCPUs (AMD EPYC).", "a search of a boundary's structures on the learned potential PET-MAD (60 atoms): 63 s on 16 vCPUs (AMD EPYC).", "r²SCAN relaxation of a fault, with single points of it and of the perfect crystal, in the DFT code (60 atoms): 410 s on 16 vCPUs (AMD EPYC).", "a search of a guest's sites and forms on the learned potential PET-MAD (240 atoms): 249 s on 16 vCPUs (Intel Xeon).", "r²SCAN runs of the wide cell without a guest, in the DFT code, 2 runs (240 atoms): 18 to 88 s each on 16 vCPUs (AMD EPYC, Intel Xeon).", "r²SCAN relaxation and single point of a guest at one site, in the DFT code, 12 runs (240 atoms): 137 to 867 s each on 16 vCPUs (AMD EPYC, Intel Xeon).", "HSE06 single points on r²SCAN's structures, in the DFT code (240 atoms): 647 s on 32 vCPUs (AMD EPYC).", "PBEsol search for the perfect crystal's volume, in the DFT code (4 atoms): 4 s on 8 vCPUs (AMD EPYC).", "PBEsol single points on r²SCAN's structures, in the DFT code, 3 runs (240 atoms): 96 to 288 s each on 16 vCPUs (Intel Xeon 6975P-C, Intel Xeon Platinum 8488C)."]}